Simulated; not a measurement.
{"material": "P4/nmm PrSF(001) on Fm-3m Li₂S(111)", "family": "junctions of semiconductors and insulators", "design": {"substrate": "Li2S", "film": "PrSF", "fit": 1}, "method": "One abrupt interface between two stoichiometric slabs in vacuum, at 0 K, with the film strained to the substrate. Indices are on the axes of each space group's standard setting. Each crystal was relaxed beforehand in r²SCAN+rVV10 in VASP. The learned potential PET-MAD ranked its faces and endings, and with D3 chose the arrangement, and but for magnetic metals and some other magnets set the film's thinning and inner displacements and each slab's far face, which DFT holds as they are. r²SCAN+rVV10 in our DFT code (PAW, 480 eV, dipole correction) relaxed up to 6 Å on each side of the interface, and the same atoms of each slab alone, for up to three pairs of endings. The values are those of the pair with the highest work of separation less the cost of its two cuts, which is the potential's less what the bare slabs gain in DFT. Band edges are those of the unstrained bulk crystals in HSE06, plus any spin–orbit shift from r²SCAN in VASP, lined up by the atoms' potentials in each slab's middle, and followed to the interface along any field there.", "check_against_measurements": {"summary": "The valence offsets were compared with published measurements on 103 pairs, whatever face was measured, and the conduction offsets on 40, many of them derived from measured gaps. They were 0.91 and 0.93 eV off (root mean square). Half of the valence offsets were within 0.38 eV, but 19 missed by over 1 eV, and the worst by 3.9 eV. Sorted afterwards, those with a face that is said to be made neutral by a partly filled plane, or with a warning of a field, did no better than predicting no change, and those with a gap of over 6 eV were about 1.2 eV off. The work and the dipole are unchecked. About a fifth of the library was added after this comparison: most of its magnets, ordered alloys and semimetals, every crystal of over 24 atoms, and those with Pr, Nd or a noble gas.", "properties": {"valence offset": {"bar": "missed, with a mean error in a change of 0.92 eV, against a bar of 0.35 and 1.76 for predicting no change", "least_change_taken_as_resolved": "0.95 eV"}, "conduction offset": {"bar": "missed, with a mean error in a change of 0.70 eV, against a bar of 0.35 and 1.42 for predicting no change", "least_change_taken_as_resolved": "0.95 eV"}}}, "known_limit": "Our DFT code often warns that a k-mesh, which is shifted off Γ, lacks the crystal's symmetry. For 107 bulk crystals with that warning, the HSE06 gaps were within 0.1 eV of VASP's. Its effect on the slabs is untested.", "warnings": ["The 4f electrons of Pr are held in the core, as for a trivalent atom, by pslibrary's PAW files with an added f projector that was set by agreement with VASP.", "In real PrSF, 4f levels can lie inside this gap, which may then be narrower, and neither code has them.", "Nothing tests how far the two crystals would react in time, or whether this interface could be grown. Other faces, endings or oxygen contents can give very different values."], "substrate": {"formula": "Li2S", "space_group": "Fm-3m", "lattice_lengths_A": [5.66, 5.66, 5.66], "face": "(111)", "cells_in_the_ending": 1, "outer_planes_before_relaxing": "Li, S at 0.8 Å, Li at 1.6 Å", "on_the_relaxed_bare_face": "each element's outermost atom lies at a depth of 0.0 Å for Li and 0.7 Å for S", "hse06_gap_eV": 4.32, "r2scan_rvv10_gap_without_spin_orbit_coupling_eV": 3.8, "spin_orbit_coupling_included": false, "bare_ionisation_energy_eV": 5.18, "bare_electron_affinity_eV": 0.86}, "film": {"formula": "PrSF", "space_group": "P4/nmm", "lattice_lengths_A": [3.972, 3.972, 6.928], "face": "(001)", "cells_in_the_ending": 1, "outer_planes_before_relaxing": "S, Pr at 0.8 Å, F₂ at 2.4 Å", "on_the_relaxed_bare_face": "each element's outermost atom lies at a depth of 0.0 Å for S, 0.9 Å for Pr and 2.4 Å for F", "note": "The lattice lengths are the unstrained crystal's, and the bare levels the strained film's.", "hse06_gap_eV": 2.08, "r2scan_rvv10_gap_without_spin_orbit_coupling_eV": 1.63, "spin_orbit_coupling_included": true, "bare_ionisation_energy_eV": 6.87, "bare_electron_affinity_eV": 4.79}, "fit": "5 cells of PrSF(001) on 6 of Li₂S(111), with [100] along [10-1], in 83.2 Å² and 198 atoms; the film is strained by +4.7% and +0.8% in the plane and −2.9% along its normal", "values": {"valence_offset_eV": -1.02, "conduction_offset_eV": -3.26, "work_of_separation_J_per_m2": 0.36, "shortest_distance_across_A": 2.48, "interface_dipole_eV": 0.67, "alignment": "staggered (type II), with the lower conduction edge in PrSF and the higher valence edge in Li₂S"}, "standard_errors": {}, "definitions": {"valence_offset_eV": "The film's valence edge less the substrate's.", "conduction_offset_eV": "The film's conduction edge less the substrate's.", "work_of_separation_J_per_m2": "The energy to part the interface into two relaxed slabs, with the film still strained.", "shortest_distance_across_A": "The shortest distance between an atom of the substrate and one of the film.", "interface_dipole_eV": "How far joining raises the film's levels against the substrate's, from where a common vacuum level puts them."}, "search": ["the learned potential PET-MAD, with D3's dispersion, relaxed 32 placings, and has a work of separation of 0.48 J/m² for this one", "Li₂S ends, before relaxing and in one cell of its face, in Li, S at 0.8 Å, Li at 1.6 Å", "PrSF ends, before relaxing and in one cell of its face, in S, Pr at 0.8 Å, F₂ at 2.4 Å", "the potential has no spin, and was given La in place of Pr"], "other_endings": [], "bonding": "shortest distance across 2.48 Å (S–Li, the film's atom first); contacts within 1.17 times their covalent radii and 0.7 Å of both atoms' shortest: S–Li 4.8 per nm² at 2.48–2.65 Å, Pr–Li 1.2 per nm² at 3.73 Å", "structure": {"cell_A": [[4.002, 0.0, 0.0], [0.0, 20.795, 0.0], [0.0, 0.0, 51.84]], "symbols": "Li S Li Li S Li Li S Li Li S Li Li S Li Li S Li Li S Li Li S Li Li S Li Li S Li Li S Li Li S Li Li S Li Li S Li Li S Li Li S Li Li S Li Li S Li Li S Li Li S Li Li S Li Li S Li Li S Li Li S Li Li S Li Li S Li Li S Li Li S Li Li S Li Li S Li Li S Li Li S Li Li S Li Li S Li Li S Li Li S Li S Pr F F Pr S S Pr F F Pr S S Pr F F Pr S S Pr F F Pr S S Pr F F Pr S S Pr F F Pr S S Pr F F Pr S S Pr F F Pr S S Pr F F Pr S S Pr F F Pr S S Pr F F Pr S S Pr F F Pr S S Pr F F Pr S S Pr F F Pr S S Pr F F Pr S", "substrate_atoms": 108, "positions_from_the_learned_potential_A": [[0.0, 0.0, 6.59], [2.0, 1.16, 7.25], [0.0, 2.31, 8.1], [2.0, 1.15, 9.71], [0.0, 2.31, 10.54], [4.0, -0.0, 11.34], [0.0, 2.31, 12.97], [4.0, -0.0, 13.79], [2.0, 1.16, 14.61], [4.0, -0.0, 16.24], [2.0, 1.16, 17.06], [0.0, 2.31, 17.87], [2.0, 1.16, 19.51], [0.0, 2.31, 20.29], [3.98, 0.02, 21.21], [3.98, 2.37, 22.74], [3.88, 0.14, 23.7], [1.82, 1.44, 24.41], [2.0, 3.47, 6.59], [0.0, 4.62, 7.25], [2.0, 5.78, 8.1], [0.0, 4.62, 9.71], [2.0, 5.78, 10.54], [2.0, 3.47, 11.34], [2.0, 5.78, 12.97], [2.0, 3.47, 13.79], [4.0, 4.62, 14.61], [2.0, 3.47, 16.24], [0.0, 4.62, 17.06], [2.0, 5.78, 17.87], [0.0, 4.62, 19.51], [1.99, 5.77, 20.22], [2.01, 3.48, 21.08], [1.98, 5.83, 22.6], [2.06, 3.6, 23.47], [0.08, 4.73, 24.08], [0.0, 6.93, 6.59], [2.0, 8.09, 7.25], [0.0, 9.24, 8.1], [2.0, 8.09, 9.71], [0.0, 9.24, 10.54], [4.0, 6.93, 11.34], [0.0, 9.24, 12.97], [4.0, 6.93, 13.79], [2.0, 8.09, 14.61], [4.0, 6.93, 16.24], [2.0, 8.09, 17.06], [0.0, 9.24, 17.87], [2.0, 8.09, 19.51], [0.01, 9.24, 20.24], [3.99, 6.94, 21.02], [0.03, 9.19, 22.68], [3.93, 6.93, 23.38], [1.9, 7.91, 24.24], [2.0, 10.4, 6.59], [0.0, 11.55, 7.25], [2.0, 12.71, 8.1], [0.0, 11.55, 9.71], [2.0, 12.71, 10.54], [2.0, 10.4, 11.34], [2.0, 12.71, 12.97], [2.0, 10.4, 13.79], [4.0, 11.55, 14.61], [2.0, 10.4, 16.24], [4.0, 11.55, 17.06], [2.0, 12.71, 17.87], [4.0, 11.55, 19.51], [1.99, 12.7, 20.32], [2.02, 10.38, 21.11], [1.98, 12.6, 22.84], [2.07, 10.25, 23.51], [0.11, 11.32, 24.38], [0.0, 13.87, 6.59], [2.0, 15.02, 7.25], [0.0, 16.18, 8.1], [2.0, 15.02, 9.71], [0.0, 16.17, 10.54], [4.0, 13.86, 11.34], [0.0, 16.17, 12.97], [4.0, 13.86, 13.79], [2.0, 15.02, 14.61], [4.0, 13.86, 16.24], [2.0, 15.02, 17.06], [0.0, 16.17, 17.87], [2.0, 15.02, 19.51], [0.02, 16.17, 20.36], [3.98, 13.83, 21.22], [0.02, 16.14, 22.9], [3.92, 13.73, 23.69], [1.9, 14.94, 24.46], [2.0, 17.33, 6.59], [0.0, 18.49, 7.25], [2.0, 19.64, 8.1], [0.0, 18.48, 9.71], [2.0, 19.64, 10.54], [2.0, 17.33, 11.34], [2.0, 19.64, 12.97], [2.0, 17.33, 13.79], [4.0, 18.48, 14.61], [2.0, 17.33, 16.24], [4.0, 18.48, 17.06], [2.0, 19.64, 17.87], [4.0, 18.48, 19.51], [1.99, 19.65, 20.36], [2.03, 17.33, 21.24], [1.99, 19.71, 22.9], [2.1, 17.33, 23.72], [0.13, 18.62, 24.46], [3.07, 4.6, 45.25], [1.07, 2.52, 44.37], [1.07, 4.6, 42.75], [3.07, 2.52, 42.79], [3.07, 4.6, 41.19], [1.06, 2.53, 40.37], [3.06, 4.61, 38.3], [1.06, 2.53, 37.51], [1.06, 4.61, 35.96], [3.07, 2.53, 35.98], [3.07, 4.61, 34.44], [1.06, 2.53, 33.65], [3.06, 4.61, 31.57], [1.07, 2.51, 30.78], [1.07, 4.6, 29.13], [3.08, 2.53, 29.18], [3.04, 4.59, 27.62], [1.09, 2.48, 26.71], [3.07, 0.44, 45.25], [1.07, 19.15, 44.37], [1.07, 0.44, 42.75], [3.07, 19.16, 42.79], [3.07, 0.45, 41.19], [1.06, 19.16, 40.37], [3.06, 0.45, 38.3], [1.06, 19.16, 37.51], [1.06, 0.45, 35.96], [3.07, 19.16, 35.98], [3.07, 0.45, 34.44], [1.06, 19.16, 33.65], [3.06, 0.45, 31.57], [1.06, 19.16, 30.78], [1.08, 0.43, 29.16], [3.05, 19.16, 29.19], [3.11, 0.41, 27.59], [1.03, 19.14, 26.75], [3.07, 17.08, 45.25], [1.07, 15.0, 44.37], [1.07, 17.08, 42.75], [3.07, 15.0, 42.79], [3.07, 17.08, 41.19], [1.06, 15.0, 40.37], [3.06, 17.08, 38.3], [1.06, 15.0, 37.51], [1.06, 17.08, 35.96], [3.07, 15.0, 35.98], [3.07, 17.08, 34.44], [1.06, 15.0, 33.65], [3.06, 17.08, 31.57], [1.07, 15.01, 30.78], [1.05, 17.09, 29.17], [3.09, 15.0, 29.2], [3.03, 17.08, 27.6], [1.11, 15.04, 26.78], [3.07, 12.92, 45.25], [1.07, 10.84, 44.37], [1.07, 12.92, 42.75], [3.07, 10.84, 42.79], [3.07, 12.92, 41.19], [1.06, 10.84, 40.37], [3.06, 12.92, 38.3], [1.06, 10.84, 37.51], [1.06, 12.92, 35.96], [3.07, 10.84, 35.98], [3.07, 12.92, 34.44], [1.06, 10.84, 33.65], [3.06, 12.92, 31.57], [1.05, 10.86, 30.78], [1.07, 12.94, 29.16], [3.03, 10.84, 29.19], [3.07, 12.96, 27.59], [0.97, 10.89, 26.75], [3.07, 8.76, 45.25], [1.07, 6.68, 44.37], [1.07, 8.76, 42.75], [3.07, 6.68, 42.79], [3.07, 8.76, 41.19], [1.06, 6.69, 40.37], [3.06, 8.76, 38.3], [1.06, 6.69, 37.51], [1.06, 8.76, 35.96], [3.07, 6.69, 35.98], [3.07, 8.77, 34.44], [1.06, 6.69, 33.65], [3.06, 8.76, 31.57], [1.08, 6.69, 30.79], [1.07, 8.76, 29.14], [3.1, 6.68, 29.18], [3.08, 8.78, 27.61], [1.16, 6.71, 26.68]], "relaxed_positions_A": [[0.0, 0.0, 6.59], [2.0, 1.16, 7.25], [0.0, 2.31, 8.1], [2.0, 1.15, 9.71], [0.0, 2.31, 10.54], [4.0, 0.0, 11.34], [0.0, 2.31, 12.97], [4.0, 0.0, 13.79], [2.0, 1.16, 14.61], [4.0, 0.0, 16.24], [2.0, 1.16, 17.06], [0.0, 2.31, 17.87], [2.0, 1.16, 19.51], [0.0, 2.3, 20.32], [3.97, 0.02, 21.22], [3.96, 2.37, 22.74], [3.85, 0.16, 23.83], [1.8, 1.46, 24.45], [2.0, 3.47, 6.59], [0.0, 4.62, 7.25], [2.0, 5.78, 8.1], [0.0, 4.62, 9.71], [2.0, 5.78, 10.54], [2.0, 3.47, 11.34], [2.0, 5.78, 12.97], [2.0, 3.47, 13.79], [4.0, 4.62, 14.61], [2.0, 3.47, 16.24], [0.0, 4.62, 17.06], [2.0, 5.78, 17.87], [0.0, 4.62, 19.51], [1.99, 5.77, 20.23], [2.01, 3.49, 21.08], [1.98, 5.83, 22.59], [2.05, 3.6, 23.5], [0.07, 4.72, 24.04], [0.0, 6.93, 6.59], [2.0, 8.09, 7.25], [0.0, 9.24, 8.1], [2.0, 8.09, 9.71], [0.0, 9.24, 10.54], [4.0, 6.93, 11.34], [0.0, 9.24, 12.97], [4.0, 6.93, 13.79], [2.0, 8.09, 14.61], [4.0, 6.93, 16.24], [2.0, 8.09, 17.06], [0.0, 9.24, 17.87], [2.0, 8.09, 19.51], [0.01, 9.25, 20.26], [3.98, 6.94, 21.01], [0.03, 9.19, 22.67], [3.93, 6.93, 23.39], [1.9, 7.92, 24.22], [2.0, 10.4, 6.59], [0.0, 11.55, 7.25], [2.0, 12.71, 8.1], [0.0, 11.55, 9.71], [2.0, 12.71, 10.54], [2.0, 10.4, 11.34], [2.0, 12.71, 12.97], [2.0, 10.4, 13.79], [4.0, 11.55, 14.61], [2.0, 10.4, 16.24], [4.0, 11.55, 17.06], [2.0, 12.71, 17.87], [4.0, 11.55, 19.51], [1.99, 12.71, 20.35], [2.03, 10.37, 21.12], [1.98, 12.58, 22.84], [2.09, 10.24, 23.54], [0.12, 11.3, 24.4], [0.0, 13.87, 6.59], [2.0, 15.02, 7.25], [0.0, 16.18, 8.1], [2.0, 15.02, 9.71], [0.0, 16.17, 10.54], [4.0, 13.86, 11.34], [0.0, 16.17, 12.97], [4.0, 13.86, 13.79], [2.0, 15.02, 14.61], [4.0, 13.86, 16.24], [2.0, 15.02, 17.06], [0.0, 16.17, 17.87], [2.0, 15.02, 19.51], [0.02, 16.17, 20.41], [3.97, 13.83, 21.23], [0.03, 16.13, 22.93], [3.91, 13.71, 23.76], [1.9, 14.93, 24.49], [2.0, 17.33, 6.59], [0.0, 18.49, 7.25], [2.0, 19.64, 8.1], [0.0, 18.48, 9.71], [2.0, 19.64, 10.54], [2.0, 17.33, 11.34], [2.0, 19.64, 12.97], [2.0, 17.33, 13.79], [4.0, 18.48, 14.61], [2.0, 17.33, 16.24], [4.0, 18.48, 17.06], [2.0, 19.64, 17.87], [4.0, 18.48, 19.51], [1.98, 19.65, 20.42], [2.04, 17.33, 21.27], [1.99, 19.72, 22.93], [2.13, 17.33, 23.82], [0.15, 18.62, 24.51], [3.08, 4.62, 45.16], [1.08, 2.53, 44.29], [1.08, 4.61, 42.67], [3.08, 2.54, 42.71], [3.08, 4.62, 41.1], [1.07, 2.54, 40.29], [3.07, 4.62, 38.22], [1.07, 2.54, 37.42], [1.07, 4.62, 35.88], [3.07, 2.54, 35.9], [3.07, 4.62, 34.35], [1.07, 2.54, 33.56], [3.07, 4.62, 31.49], [1.08, 2.52, 30.69], [1.08, 4.62, 29.12], [3.09, 2.55, 29.17], [3.06, 4.61, 27.63], [1.1, 2.5, 26.78], [3.08, 0.46, 45.16], [1.08, 19.17, 44.29], [1.08, 0.45, 42.67], [3.08, 19.17, 42.71], [3.08, 0.46, 41.1], [1.07, 19.18, 40.29], [3.07, 0.46, 38.22], [1.07, 19.18, 37.42], [1.07, 0.46, 35.88], [3.07, 19.18, 35.9], [3.07, 0.46, 34.35], [1.07, 19.18, 33.56], [3.07, 0.46, 31.49], [1.07, 19.17, 30.68], [1.09, 0.44, 29.13], [3.06, 19.18, 29.18], [3.13, 0.43, 27.58], [1.04, 19.14, 26.81], [3.08, 17.09, 45.16], [1.08, 15.01, 44.29], [1.08, 17.09, 42.67], [3.08, 15.01, 42.71], [3.08, 17.09, 41.1], [1.07, 15.02, 40.29], [3.07, 17.1, 38.22], [1.07, 15.02, 37.42], [1.07, 17.1, 35.88], [3.07, 15.02, 35.9], [3.07, 17.1, 34.35], [1.07, 15.02, 33.56], [3.07, 17.1, 31.49], [1.08, 15.03, 30.69], [1.06, 17.1, 29.16], [3.09, 15.02, 29.19], [3.03, 17.1, 27.6], [1.12, 15.04, 26.84], [3.08, 12.93, 45.16], [1.08, 10.85, 44.29], [1.08, 12.93, 42.67], [3.08, 10.85, 42.71], [3.08, 12.94, 41.1], [1.07, 10.86, 40.29], [3.07, 12.94, 38.22], [1.07, 10.86, 37.42], [1.07, 12.94, 35.88], [3.07, 10.86, 35.9], [3.07, 12.94, 34.35], [1.07, 10.86, 33.56], [3.07, 12.94, 31.49], [1.06, 10.88, 30.7], [1.07, 12.96, 29.15], [3.03, 10.86, 29.19], [3.08, 12.97, 27.6], [0.98, 10.9, 26.82], [3.08, 8.78, 45.16], [1.08, 6.69, 44.29], [1.08, 8.77, 42.67], [3.08, 6.69, 42.71], [3.08, 8.78, 41.1], [1.07, 6.7, 40.29], [3.07, 8.78, 38.22], [1.07, 6.7, 37.42], [1.07, 8.78, 35.88], [3.07, 6.7, 35.9], [3.07, 8.78, 34.35], [1.07, 6.7, 33.56], [3.07, 8.78, 31.49], [1.09, 6.7, 30.7], [1.08, 8.79, 29.14], [3.11, 6.69, 29.18], [3.08, 8.8, 27.66], [1.16, 6.72, 26.76]], "largest_force_eV_per_A": 0.023}, "run_times": ["structure search with the learned potential PET-MAD and D3 (198 atoms): 157 s on 16 vCPUs (Intel Xeon).", "r²SCAN+rVV10 potentials and edges of a bulk crystal in our DFT code, 2 runs (3 to 6 atoms): 6 s each on 16 vCPUs (AMD EPYC, Intel Xeon).", "HSE06 band edges of a bulk crystal in our DFT code (3 atoms): 5 s on 16 vCPUs (AMD EPYC).", "HSE06 band edges of a bulk crystal in our DFT code (6 atoms): 21 s on 16 vCPUs (Intel Xeon).", "r²SCAN+rVV10 relaxation of a slab in our DFT code, 3 runs (90 to 198 atoms): 37 to 874 s each on 16 vCPUs (AMD EPYC, Intel Xeon).", "r²SCAN+rVV10 single point of a slab in our DFT code, 3 runs (90 to 198 atoms): 60 to 407 s each on 16 vCPUs (AMD EPYC, Intel Xeon)."]}